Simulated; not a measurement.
{"formula": "Fr2SiP2", "space_group": "Ibam", "property": "effective masses", "method": {"name": "r²SCAN+rVV10 without spin–orbit coupling or phonons, as the bare bands' conductivity masses, averaged over each edge's carriers at 300 K", "program": "The DFT code and BoltzTraP2 26.3.1", "known_error": "In our tests against HSE06 with spin–orbit coupling, r²SCAN's mean masses were 8% off for the electrons of 12 semiconductors and 13% off for the holes of nine, which were mostly too light."}, "notes": ["A carrier's mass is the harmonic mean over directions.", "The distance to the next band is the least at one k-point, among the states within 0.1 eV of the edge.", "Coordinates of k are in the reciprocal axes of the conventional cell.", "The remaining notes are on the crystal's structure and ground state.", "Nearly all the compounds of Fr from which the hull is built are copies of like elements' compounds, so a missing competing phase is likelier than usual.", "The gap in r²SCAN+rVV10 is typically 20 to 30% too narrow, by our tests."], "structure": {"cell": {"a": 7.574, "b": 14.443, "c": 6.204}, "sites": [["Fr", "8j", 0.1664, 0.3492, 0], ["Si", "4a", 0, 0, 0.25], ["P", "8j", 0.1505, 0.0849, 0]], "relaxed_in": "r²SCAN+rVV10", "starting_structure": "a guess, made by putting other elements into another crystal's structure, with its cell estimated from like compounds, by learned potentials and a fit to DFT's volumes"}, "values": {"electron_mass_mₑ": 0.5, "electron_masses_by_direction_mₑ": {"along c": 0.35, "along a": 0.53, "along b": 0.79}, "electron_density_of_states_mass_mₑ": 1.1, "effective_density_of_conduction_states_at_300_K_per_cm3": 2.7e+19, "conduction_bottom_at": "near k = (0, 0.09, 0.44)", "distance_to_the_next_conduction_band_eV": 0.11, "hole_mass_mₑ": 0.94, "hole_masses_by_direction_mₑ": {"along c": 0.5, "along b": 1.6, "along a": 1.8}, "hole_density_of_states_mass_mₑ": 1.1, "effective_density_of_valence_states_at_300_K_per_cm3": 2.8e+19, "valence_top_at": "zone-boundary point k = (0, 1, 0)", "distance_to_the_next_valence_band_eV": 0.73}, "ground_state": {"method": "r²SCAN+rVV10", "program": "dft", "energy_above_hull_meV_per_atom": 0, "magnetic_order": "none"}, "run_times": {"this_property": ["r²SCAN+rVV10 single point with band energies, 2 runs (10 atoms, 32 k-points): 37 s (bands at 1 k-point) and 65 s (bands at 32 k-points) on 4 vCPUs (Intel Xeon).", "r²SCAN+rVV10 single point with band energies, 5 runs (10 atoms, 32 k-points): from 30 s (bands at 210 k-points) to 53 s (bands at 320 k-points) on 16 vCPUs (Intel Xeon), summing to 3.5 min.", "BoltzTraP2, band interpolation and Boltzmann transport (10 atoms, 3 bands, 713 irreducible k-points): 12 s on 4 vCPUs (Intel Xeon).", "Together these used 63 vCPU-minutes."]}}